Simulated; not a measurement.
{"property": "nucleation of a metal on a surface: a small cluster, flat against heaped", "metal": "Al", "atoms": 4, "substrate": "bare cubic TaN(100), distorted", "series": ["Al clusters on bare cubic TaN(100), distorted, by the number of atoms", "Clusters of 4 atoms on bare cubic TaN(100), distorted, by the metal", "Clusters of 4 Al atoms, by the substrate"], "slab": "The slab was cut from the bulk crystal, with 3 atomic layers. The lowest is held at the bulk's places. Its cell has 96 atoms. Real cubic TaN has vacancies. This perfect, thin slab distorts, which in r²SCAN+rVV10 lifts one top N in four and lowers the energy by about 0.17 eV for each top Ta. That pattern is this cell's, not a measured one, and another functional or an adsorbate can change it. ", "method": "Plane-wave PAW DFT, with a dipole correction, a 3×3 k-mesh and 0.15 eV of Gaussian smearing, from which the energies are extrapolated to none. PBEsol (cutoff 510 eV) chose the structures. r²SCAN+rVV10 (510 eV) and RPBE (510 eV) relaxed those again wherever they give a value, with no wider search. All are on r²SCAN+rVV10's lattice. In the DFT code each final energy had a search for lower electronic states with collinear spins, which doesn't try every magnetic order. There is no spin–orbit, zero-point or thermal term, and no vibrations were calculated. The free atom is in each method's lowest state, which needn't be the real atom's.", "search": "The learned potentials PET-MAD-S v1.6.0 and PET-OMat-S v1.0.0 (with D3) and a third one relaxed 450 random, grown and altered starts, and any that split or came within 4.3 Å of its periodic image was dropped. PBEsol at 450 eV on a 2×2 k-mesh shifted off Γ began to relax 15 of their low structures, and went on with 4, of which 2 had the full settings. A potential also chose some of the relaxations' steps, but every structure here ends on DFT's own forces (at most 0.06 eV/Å, or 0.08 in the other relaxed methods).", "definitions": "A cluster is heaped if an atom sits on top of others, or stands over 1.2 Å above one and clearly further from the slab, so an upright one counts. Any other is called flat, and can be tilted, puckered or even three-dimensional. Either may be a saddle. One under which a bond of the slab has parted counts apart, as reacted. Reactions, alloying and defects weren't searched for. But for their difference, the energies are of the lower of flat and heaped, and a positive binding is a gain.", "known_errors": "This method missed our own marks against measurements. In r²SCAN+rVV10, dimers' binding on metals had a median error of 47% (0.09 eV; always guessing the measured median gives 34%), too strong in 6 of 14, with the right sign in 10 of 11 changes over 0.1 eV. Lone atoms' binding, nearly all on metals, had a median error of 26% (0.53 eV; always guessing the measured median gives 15%), too strong in 21 of 26, with the right sign in 48 of 62 changes over 0.1 eV. Whether the flat cluster of six is the lower gave the observed wetting in 50 of 59 pairs, and wrongly said 'wets' in 9 and 'does not wet' in 0, while guessing that metals alone are wetted gets 50. No nitride, silica or passivated face was among these. A search of twice the effort from another seed, on 25 random pairs of this sort, ended over 0.1 eV lower for 8 of 129 structures and as much higher for 1 (by at most 1.2 eV, or 11% of that one's binding against free atoms). It found 6 forms that the first hadn't, and missed 3. With a denser mesh (and a metal one layer thicker) or a wider sheet, the binding per atom of 12 clusters of four against free atoms moved by at most 0.09 eV (2%). Heaped less flat moved by at most 0.11 eV (10% of its mean size), but for one case whose new search missed the lowest heap, by 2.0 eV.", "doubts": ["Some of these results are doubtful; see the notes after them."], "energies_eV": {"binding per atom, against lone adatoms": {"PBEsol": 0.25, "r²SCAN+rVV10": 0.2, "RPBE": 0.18}, "binding of the last atom, against a lone adatom": {"PBEsol": 0.26, "r²SCAN+rVV10": 0.35, "RPBE": 0.21}, "energy per atom over the bulk metal": {"PBEsol": 0.2, "r²SCAN+rVV10": 0.16, "RPBE": 0.35}, "binding per atom, against free atoms": {"PBEsol": 3.61, "r²SCAN+rVV10": 3.58, "RPBE": 2.81}, "binding against two clusters, of 2 and 2 atoms": {"PBEsol": 0.09, "r²SCAN+rVV10": 0.32, "RPBE": 0.24}}, "agreement_on_the_sign": {"binding per atom, against lone adatoms": "all 3 methods agree"}, "forms_not_found": {"heaped": "Of the heaped structures that PBEsol followed, 6 became flat."}, "structures_in_PBEsol": {"surface_cell_ang": [[12.41, 0.0], [0.0, 12.41]], "flat": {"shape": "planar", "raised_atoms": 0, "distances_between_neighbours_ang": [2.86, 3.06, 3.06], "each_atom's_nearest_in_the_slab_ang": ["N 1.98", "N 1.99", "N 1.94", "N 1.98"], "heights_over_the_clean_slab's_highest_atom_but_H_ang": [1.59, 1.65, 1.57, 1.59], "largest_move_of_a_slab_atom_but_H_ang": 0.4, "bader_charge_e": 1.99, "atoms'_Hirshfeld_moments_muB": [0.0, 0.0, 0.0, 0.0], "moment_of_the_cell_muB": 0.0, "work_function_eV": 3.96, "binding_within_the_cluster_lifted_off_and_frozen_eV": 5.1, "binding_of_that_frozen_cluster_to_the_slab_eV": 9.35, "distance_to_its_periodic_image_ang": 6.3, "atoms_from_its_middle_ang": ["Al 0.85 -3.05 -0.01", "Al -2.28 0.00 0.05", "Al 0.57 0.00 -0.03", "Al 0.85 3.05 -0.01"], "nearest_slab_atoms_ang": ["N 0.73 0.00 -1.96", "N 0.85 -3.09 -1.99", "N 0.85 3.09 -1.99", "N -2.27 0.00 -1.94", "Ta -0.91 -1.74 -1.90", "Ta -0.91 1.74 -1.90", "Ta 2.48 -1.46 -1.93", "Ta 2.48 1.46 -1.93", "Ta -3.85 1.56 -1.96", "Ta -3.85 -1.56 -1.96", "Ta 2.40 4.75 -1.94", "Ta 2.40 -4.75 -1.94", "Ta -0.87 -4.60 -1.93", "Ta -0.87 4.60 -1.93"]}}, "lone_adatom": {"binding_against_the_free_atom_eV": {"PBEsol": 3.36, "r²SCAN+rVV10": 3.38, "RPBE": 2.62}, "in_PBEsol": {"each_atom's_nearest_in_the_slab_ang": ["N 1.96"], "heights_over_the_clean_slab's_highest_atom_but_H_ang": [1.54], "largest_move_of_a_slab_atom_but_H_ang": 0.42, "bader_charge_e": 0.46, "atoms'_Hirshfeld_moments_muB": [0.0], "moment_of_the_cell_muB": 0.0, "work_function_eV": 3.67}}, "free_atom's_unpaired_electrons": {"PBEsol": 1.0, "r²SCAN+rVV10": 1.0, "RPBE": 1.0}, "bulk_metal_cohesive_energy_eV": {"PBEsol": 3.81, "r²SCAN+rVV10": 3.74, "RPBE": 3.16}, "clean_slab_in_PBEsol": {"work_function_eV": 3.39}, "other_runs": "Those of the lone adatom, the clean slab and the other references are in this pair's record of two atoms, and each smaller cluster's in its own.", "notes_on_the_results": {"doubts": ["With 4 Al a learned potential gave a lower structure that came too near its periodic image, such as an endless chain, so a larger cell may hold a lower and longer shape.", "The program questioned the state or energy of the flat cluster in r²SCAN+rVV10 (unconfirmed_state).", "The clean slab is magnetic in r²SCAN+rVV10, which may be an artefact, and the energies there include whatever of that magnetism the metal quenches."]}, "run_times": ["relaxations with a learned potential, and not DFT, 4 runs (100 atoms): 1 to 23 s each on one shared H100.", "search for a cluster's structures on the learned potential PET-MAD-S v1.6.0 (100 atoms): 285 s on 8 vCPUs (Intel Xeon).", "search for a cluster's structures on the learned potential PET-OMat-S v1.0.0 (100 atoms): 283 s on 8 vCPUs (AMD EPYC).", "PBEsol points of a first look at a cluster, in the DFT code, 3 runs (100 atoms): 105 to 179 s each on 8 vCPUs (AMD EPYC, Intel Xeon).", "PBEsol points of a first look at a cluster (first steps chosen on PET-MAD-S v1.6.0, corrected to them), in the DFT code, 6 runs (100 atoms): 130 to 276 s each on 8 vCPUs (AMD EPYC, Intel Xeon).", "PBEsol points of a first look at a cluster (first steps chosen on PET-OMat-S v1.0.0, corrected to them), in the DFT code, 6 runs (100 atoms): 120 to 246 s each on 8 vCPUs (AMD EPYC, Intel Xeon).", "PBEsol points that relax a cluster (first steps chosen on PET-MAD-S v1.6.0, corrected to them), in the DFT code, 3 runs (100 atoms): 314 to 852 s each on 8 vCPUs (AMD EPYC, Intel Xeon).", "PBEsol points that relax a cluster, with the search for lower states (first steps chosen on PET-MAD-S v1.6.0, corrected to them), in the DFT code (100 atoms): 575 s on 32 vCPUs (AMD EPYC).", "PBEsol points that relax a cluster, with the search for lower states, in the DFT code (100 atoms): 434 s on 32 vCPUs (AMD EPYC).", "r²SCAN+rVV10 points that relax a cluster, with the search for lower states, in the DFT code (100 atoms): 4,643 s on 32 vCPUs (AMD EPYC).", "RPBE points that relax a cluster, with the search for lower states, in the DFT code (100 atoms): 1,604 s on 32 vCPUs (AMD EPYC).", "PBEsol single points of a cluster lifted off its slab, with the search for lower states, in the DFT code (4 atoms): 19 s on 8 vCPUs (AMD EPYC)."]}